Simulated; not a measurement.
{"subject": "Diffusion of C as an interstitial along the coincidence interface of tetragonal MoSi2(110) with β-Si3N4(0001)", "series": ["Interstitials diffusing along the coincidence interface of tetragonal MoSi2(110) with β-Si3N4(0001), in which the moving element changes", "Diffusion of C as an interstitial along interfaces of MoSi2 (C11b), in which the liner or cap changes"], "method": "Plane-wave PAW r²SCAN, at a cutoff of 510 eV, with no spin–orbit coupling, zero-point energy, tunnelling or entropy. The periodic cell has 110 sites and one defect, 7.8 Å from its images. Its size is fixed, as are the atoms at its second interface, 13.6 Å away through the MoSi2 and 12.1 Å on the other side. The perfect crystal's cell has 81 sites, and meshes that are about as dense. The perfect crystal's lowest form, and another that our calculation of its segregation found, were also relaxed in r²SCAN in a cell of 432 sites, where that method puts the other one lower. That changes its lowest energy by -0.12 eV in r²SCAN, -0.04 eV in PBEsol and -0.03 eV in RPBE, and the segregation energies count from there. The perfect crystal's barriers are still the smaller cell's. A learned potential proposed the defect's forms and the hops between them, some of several atoms at once, from 4.5 Å into the MoSi2, where heights are negative, to 1.0 Å beyond the interface. The guest wasn't tried on the sites of the Si3N4 or inside that, where it may lie lower. An optimiser of ours then relaxed on r²SCAN's forces the forms that might be lowest, and the forms and saddles of the lowest routes, aiming at 0.03 eV/Å, on 6 k-points and with a Gaussian smearing of 0.25 eV. Those runs had no spin. For some lesser hop it found only a path that stays under the route's top, and no saddle. Hops in which atoms pass from site to site in a ring round the cell, or that take an antisite about half its width from the rest of the defect, were left out. Each relaxed hop was traced from end to end, in steps that move no atom by more than about 1 Å, so a short one may have no points but its ends and its top. No frequencies were calculated. Each energy is a single point on 42 k-points, with a search for lower electronic states, extrapolated from a smearing of 0.15 eV. There the program solves a few k-points and interpolates to the rest, and the search's trials take a coarser mesh. The other methods are such single points on r²SCAN's deciding structures, on 42 k-points, scaled to their own volume of MoSi2: PBEsol (480 eV, lengths × 0.9978) and RPBE (480 eV, lengths × 1.0101). Lengths, charges and moments are r²SCAN's. A route is a chain of hops that carries C on without end, at least partly along the named direction, and its migration barrier is its highest point over that defect's lowest form. Each migration barrier counts from the lowest state in its own cell, so where the interface binds the mover it can have a higher one than the crystal and still carry more.", "known_errors": "In random cases without a gap, a second search, twice as hard and on another potential, changed the easiest direction's value by 0.03 eV on average (2% of the mean value), and by over 0.1 eV in 4 of 32, and the other direction's by 0.02 eV on average (1% of the mean value), and by over 0.1 eV in 3 of 32. In tests, mostly of metals' grain boundaries, a new search in a cell of about twice the area changed the easiest direction's value by 0.15 eV on average (8% of the mean value), and by over 0.1 eV in 7 of 12, and the other direction's by 0.13 eV on average (6% of the mean value), and by over 0.1 eV in 3 of 11. One ordered boundary or interface at 0 K isn't a real one, which is more disordered and has many routes. In MoSi2 and WSi2 a defect's energy can converge slowly with the cell's size. So a weak binding's sign may differ at a lower coverage. ", "lab_check": "This sort missed its lab check, of activation energies along wires' interfaces. Differences between liners or caps were off by 0.39 eV, or 128% of their measured size. Real liners and caps are often amorphous, and ours are crystals.", "clean_interface": {"method": "r²SCAN", "surface_cells_of_wire_and_partner": [3, 1], "angle_between_their_shortest_lattice_vectors_deg": 29.9, "wire_strain_percent": 0, "partner_principal_strains_percent": [3.1, 2.8], "wire_thickness_A": 13.6, "partner_thickness_A": 12.1, "wire_atoms_in_a_full_layer": 9, "wire_atoms_added_at_the_interface": 0, "wires_outer_layers": [{"atoms": 9, "spacing_from_the_partners_first_layer_A": 2.05}], "pairs_across_the_interface": {"Mo-N": {"shortest_A": 2.8}, "Mo-Si": {"shortest_A": 2.46, "within_3.18_A": {"pairs_per_nm2": 5.6, "mean_A": 2.51}}, "Si-N": {"shortest_A": 1.77, "within_2.18_A": {"pairs_per_nm2": 7.5, "mean_A": 1.89}}, "Si-Si": {"shortest_A": 2.51, "within_2.66_A": {"pairs_per_nm2": 7.5, "mean_A": 2.57}}}, "work_of_parting_one_layer_within_the_wire_J_m2": 3.57, "found_by": "learned potentials' searches over translations and the number of the wire's formula units, with the lowest forms relaxed in r²SCAN. The orientation and termination were chosen, and the interface was kept sharp."}, "in_the_perfect_crystal": [{"defect": "C as an interstitial", "searched": {"PET-MAD": {"starts": 30, "forms": 3, "paths": 85}, "r²SCAN": {"forms": 2, "paths": 3, "further_tops_looked_at": 8}}, "forms": [{"form": "A", "C": {"neighbours_A": {"Si": [1.84, 1.84, 1.95], "Mo": [2.03, 2.19]}, "next_atom_beyond_those_A": 2.4, "Voronoi_volume_A3": 8.4, "Bader_charge_e": -2.57}, "over_the_lowest_form_eV": {"r²SCAN": 0.0}}, {"form": "B", "C": {"neighbours_A": {"Si": [1.95, 1.95, 1.95, 1.96]}, "next_atom_beyond_those_A": 2.53, "Voronoi_volume_A3": 8.8, "Bader_charge_e": -2.68}, "over_the_lowest_form_eV": {"r²SCAN": 0.36}}], "main_hops": [{"hop": 1, "between_forms": ["B", "B"], "atoms_that_move_A": [["C", 3.94]], "C_at_the_top": {"neighbours_A": {"Si": [1.81, 1.91], "Mo": [2.0, 2.0]}, "next_atom_beyond_those_A": 2.49, "Voronoi_volume_A3": 8.7, "Bader_charge_e": -2.14}, "top_over_its_two_ends_eV": {"r²SCAN": [0.16, 0.16]}, "top_over_the_lowest_form_eV": {"r²SCAN": 0.52}}], "lowest_route_in_any_direction": {"hops_in_a_repeat": 2, "repeat_A": 7.82, "highest_hop": 1, "migration_barrier_eV": {"r²SCAN": 0.52, "PBEsol": 0.4, "RPBE": 0.36}}}], "at_the_interface": [{"defect": "C as an interstitial", "searched": {"PET-MAD": {"starts": 213, "forms": 66, "paths": 638}, "r²SCAN": {"forms": 19, "paths": 14, "further_tops_looked_at": 28}}, "forms": [{"form": "A", "C": {"height_A": -1.42, "neighbours_A": {"Si": [1.85, 1.87], "Mo": [2.12, 2.12, 2.16]}, "next_atom_beyond_those_A": 2.82, "Voronoi_volume_A3": 9.8, "Bader_charge_e": -2.27}, "over_the_lowest_form_eV": {"r²SCAN": 0.0}}, {"form": "B", "C": {"height_A": -1.3, "neighbours_A": {"Si": [1.79, 1.84], "Mo": [2.11, 2.18, 2.22]}, "next_atom_beyond_those_A": 2.79, "Voronoi_volume_A3": 10.4, "Bader_charge_e": -2.28}, "atoms_between_sites": ["C", "Si"], "over_the_lowest_form_eV": {"r²SCAN": 0.66}}, {"form": "C", "C": {"height_A": -1.54, "neighbours_A": {"Si": [1.83, 1.97, 2.17], "Mo": [2.24, 2.27]}, "next_atom_beyond_those_A": 2.59, "Voronoi_volume_A3": 10.0, "Bader_charge_e": -2.16}, "atoms_between_sites": ["C", "Si"], "host_atoms_well_off_their_sites": 1, "over_the_lowest_form_eV": {"r²SCAN": 1.1}}, {"form": "D", "C": {"height_A": -1.31, "neighbours_A": {"Si": [1.77, 1.79], "Mo": [2.15, 2.18, 2.28]}, "next_atom_beyond_those_A": 2.9, "Voronoi_volume_A3": 10.7, "Bader_charge_e": -2.35}, "over_the_lowest_form_eV": {"r²SCAN": 1.13}}, {"form": "E", "C": {"height_A": -1.54, "neighbours_A": {"Si": [1.86, 1.95, 2.27], "Mo": [2.14, 2.24]}, "next_atom_beyond_those_A": 2.53, "Voronoi_volume_A3": 9.9, "Bader_charge_e": -2.12}, "over_the_lowest_form_eV": {"r²SCAN": 1.25}}, {"form": "F", "C": {"height_A": -1.58, "neighbours_A": {"Si": [1.82, 1.99, 2.15], "Mo": [2.26, 2.38, 2.39]}, "next_atom_beyond_those_A": 2.7, "Voronoi_volume_A3": 10.2, "Bader_charge_e": -2.06}, "over_the_lowest_form_eV": {"r²SCAN": 1.41}}, {"form": "G", "C": {"height_A": -1.1, "neighbours_A": {"Si": [1.82, 1.83], "Mo": [2.03, 2.18]}, "next_atom_beyond_those_A": 2.62, "Voronoi_volume_A3": 11.3, "Bader_charge_e": -2.06}, "atoms_between_sites": ["C", "Si"], "host_atoms_well_off_their_sites": 1, "over_the_lowest_form_eV": {"r²SCAN": 1.51}}, {"form": "H", "C": {"height_A": -0.76, "neighbours_A": {"Si": [1.74, 1.75]}, "next_atom_beyond_those_A": 2.2, "Voronoi_volume_A3": 12.2, "Bader_charge_e": -2.2}, "over_the_lowest_form_eV": {"r²SCAN": 1.91}}, {"form": "I", "C": {"height_A": -0.96, "neighbours_A": {"Si": [1.79, 1.79], "Mo": [2.01, 2.3]}, "next_atom_beyond_those_A": 2.74, "Voronoi_volume_A3": 12.0, "Bader_charge_e": -2.08}, "atoms_between_sites": ["C", "Si"], "host_atoms_well_off_their_sites": 1, "over_the_lowest_form_eV": {"r²SCAN": 1.94}}, {"form": "J", "C": {"height_A": -1.62, "neighbours_A": {"Si": [1.82, 1.99, 2.14], "Mo": [2.23, 2.33]}, "next_atom_beyond_those_A": 2.44, "Voronoi_volume_A3": 10.3, "Bader_charge_e": -2.12}, "atoms_between_sites": ["C", "Si"], "host_atoms_well_off_their_sites": 1, "over_the_lowest_form_eV": {"r²SCAN": 2.04}}, {"form": "K", "C": {"height_A": -0.24, "neighbours_A": {"Si": [1.85, 1.91], "Mo": [1.89]}, "next_atom_beyond_those_A": 2.33, "Voronoi_volume_A3": 11.5, "Bader_charge_e": -2.04}, "over_the_lowest_form_eV": {"r²SCAN": 2.4}}, {"form": "L", "C": {"height_A": -0.75, "neighbours_A": {"Si": [1.8, 2.05, 2.3], "Mo": [1.83]}, "next_atom_beyond_those_A": 2.72, "Voronoi_volume_A3": 11.4, "Bader_charge_e": -1.89}, "over_the_lowest_form_eV": {"r²SCAN": 2.61}}], "main_hops": [{"hop": 1, "between_forms": ["E", "D"], "atoms_that_move_A": [["C", 1.77]], "C_at_the_top": {"height_A": -1.59, "neighbours_A": {"Si": [1.81]}, "next_atom_beyond_those_A": 2.18, "Voronoi_volume_A3": 10.8, "Bader_charge_e": -1.57}, "top_over_its_two_ends_eV": {"r²SCAN": [0.74, 0.85]}, "top_over_the_lowest_form_eV": {"r²SCAN": 1.99}}, {"hop": 2, "between_forms": ["I", "C"], "atoms_that_move_A": [["C", 1.81], ["Si", 0.83]], "C_at_the_top": {"height_A": -1.59, "neighbours_A": {"Si": [1.83, 1.97, 2.19], "Mo": [2.21, 2.28]}, "next_atom_beyond_those_A": 2.57, "Voronoi_volume_A3": 10.4, "Bader_charge_e": -2.06}, "top_over_its_two_ends_eV": {"r²SCAN": [0.23, 1.07]}, "top_over_the_lowest_form_eV": {"r²SCAN": 2.17}}, {"hop": 3, "between_forms": ["L", "I"], "atoms_that_move_A": [["C", 1.44], ["Si", 0.82]], "C_at_the_top": {"height_A": -0.94, "neighbours_A": {"Si": [1.79, 1.89], "Mo": [1.86]}, "next_atom_beyond_those_A": 2.52, "Voronoi_volume_A3": 12.0, "Bader_charge_e": -1.93}, "top_over_its_two_ends_eV": {"r²SCAN": [0.05, 0.72]}, "top_over_the_lowest_form_eV": {"r²SCAN": 2.66}}, {"hop": 4, "between_forms": ["H", "D"], "atoms_that_move_A": [["C", 2.31]], "C_at_the_top": {"height_A": -0.83, "neighbours_A": {"Si": [1.8, 1.92], "Mo": [1.9]}, "next_atom_beyond_those_A": 2.61, "Voronoi_volume_A3": 12.5, "Bader_charge_e": -1.89}, "top_over_its_two_ends_eV": {"r²SCAN": [0.79, 1.56]}, "top_over_the_lowest_form_eV": {"r²SCAN": 2.69}}, {"hop": 5, "between_forms": ["F", "K"], "atoms_that_move_A": [["C", 2.36], ["Si", 0.82]], "C_at_the_top": {"height_A": -0.59, "neighbours_A": {"Si": [1.79, 1.91], "Mo": [1.91]}, "next_atom_beyond_those_A": 2.53, "Voronoi_volume_A3": 12.0, "Bader_charge_e": -1.81}, "top_over_its_two_ends_eV": {"r²SCAN": [1.31, 0.32]}, "top_over_the_lowest_form_eV": {"r²SCAN": 2.72}}, {"hop": 6, "between_forms": ["J", "L"], "atoms_that_move_A": [["C", 1.86]], "C_at_the_top": {"height_A": -0.7, "neighbours_A": {"Si": [1.79, 1.95], "Mo": [1.87]}, "next_atom_beyond_those_A": 2.59, "Voronoi_volume_A3": 12.0, "Bader_charge_e": -1.81}, "top_over_its_two_ends_eV": {"r²SCAN": [0.78, 0.22]}, "top_over_the_lowest_form_eV": {"r²SCAN": 2.83}}, {"hop": 7, "between_forms": ["G", "B"], "atoms_that_move_A": [["C", 2.56]], "C_at_the_top": {"height_A": -0.51, "neighbours_A": {"Si": [1.8, 1.99], "Mo": [1.85]}, "next_atom_beyond_those_A": 2.48, "Voronoi_volume_A3": 12.1, "Bader_charge_e": -1.81}, "top_over_its_two_ends_eV": {"r²SCAN": [1.38, 2.23]}, "top_over_the_lowest_form_eV": {"r²SCAN": 2.89}}], "lowest_route_along_[-111]": {"hops_in_a_repeat": 9, "repeat_A": {"[-111]": 6.79, "the normal to [-111]": 3.92}, "highest_hop": 7, "migration_barrier_eV": {"r²SCAN": 2.89, "PBEsol": 2.8, "RPBE": 2.59}}, "lowest_route_along_the_normal_to_[-111]": {"hops_in_a_repeat": 8, "repeat_A": {"[-111]": 0.02, "the normal to [-111]": 7.84}, "highest_hop": 6, "migration_barrier_eV": {"r²SCAN": 2.83, "PBEsol": 2.76, "RPBE": 2.54}}}], "result": {"in the perfect crystal": {"migration_barrier_eV": {"r²SCAN": 0.52, "PBEsol": 0.4, "RPBE": 0.36}}, "along [-111]": {"migration_barrier_eV": {"r²SCAN": 2.89, "PBEsol": 2.8, "RPBE": 2.59}}, "along the normal to [-111]": {"migration_barrier_eV": {"r²SCAN": 2.83, "PBEsol": 2.76, "RPBE": 2.54}}, "segregation_energy_eV_negative_if_bound": {"r²SCAN": -4.86, "PBEsol": -4.35, "RPBE": -4.38}, "easiest_top_over_the_lowest_state_in_the_perfect_crystal_eV": {"r²SCAN": -2.03, "PBEsol": -1.59, "RPBE": -1.83}, "easiest_direction_less_the_perfect_crystal_eV": {"r²SCAN": 2.31, "PBEsol": 2.36, "RPBE": 2.18}, "agreement": "The methods agree on the sign. In r²SCAN, PBEsol and RPBE the migration barrier is higher along the interface. They span 0.18 eV, or 8% of the largest.", "with_the_segregation_energy_counted": {"about": "That difference plus the segregation energy is the change in the activation energy of the flux that this defect carries, while it's dilute and in equilibrium with the perfect crystal. A strongly bound one soon fills its sites, and then gains less. Another defect may carry more.", "easiest_direction_less_the_perfect_crystal_eV": {"r²SCAN": -2.55, "PBEsol": -1.99, "RPBE": -2.2}, "agreement": "The methods agree on the sign. In r²SCAN, PBEsol and RPBE that flux has a lower activation energy along the interface. They span 0.56 eV, or 22% of the largest."}, "log10_rates": {"about": "The common logarithm of (kT/h) exp(−E/kT), per second, with that migration barrier as E. The prefactor is assumed, and entropies and correlation are left out, so it may be off by a few powers of ten. It's for a defect that is already there.", "at_100_C": {"easiest direction": {"r²SCAN": -25.3, "PBEsol": -24.4, "RPBE": -21.4, "spread": 3.9}, "perfect crystal": {"r²SCAN": 5.9, "PBEsol": 7.5, "RPBE": 8.0, "spread": 2.1}}, "at_400_C": {"easiest direction": {"r²SCAN": -8.0, "PBEsol": -7.5, "RPBE": -5.9, "spread": 2.1}, "perfect crystal": {"r²SCAN": 9.3, "PBEsol": 10.2, "RPBE": 10.5, "spread": 1.2}}}}, "structures": {"of": "C as an interstitial, at the interface, relaxed in r²SCAN", "cell_A": [[6.7653, 3.9183, 0.0], [-6.7868, 3.9183, 0.0], [-1.0811, -1.0037, 25.6823]], "interface_at_z_A": 12.84, "symbols": "Mo Si Si Mo Si Si Mo Si Si Si Si Si N N N N Si Si Si N N N N Mo Si Si Mo Si Si Mo Si Si Mo Si Si Mo Si Si Mo Si Si Mo Si Si Mo Si Si Mo Si Si Mo Si Si Mo Si Si Mo Si Si Mo Si Si Mo Si Si Mo Si Si Si Si Si N N N N Si Si Si N N N N Si Si Si N N N N Si Si Si N N N N Si Si Si N N N N Si Si Si N N N N C", "lowest_form_A": [[5.3, 3.44, 0.5], [0.76, 0.9, 0.51], [-2.58, 1.0, 25.52], [-3.77, 3.5, 0.37], [-1.41, 4.76, 0.24], [1.74, 1.27, 25.55], [0.75, 3.45, 0.59], [3.09, 4.74, 0.55], [0.94, 5.97, 0.06], [1.09, 5.27, 22.54], [1.5, 2.25, 22.48], [3.91, 4.12, 22.48], [2.17, 3.88, 22.61], [-4.62, 2.76, 22.4], [-0.24, 2.46, 22.42], [4.63, 2.5, 22.41], [-1.15, 2.48, 23.9], [-1.73, 5.63, 23.9], [-4.08, 3.58, 23.82], [-2.33, 3.89, 23.9], [-2.3, 1.15, 23.78], [0.05, 5.4, 23.95], [2.05, 1.28, 23.81], [-0.34, 5.38, 2.66], [-4.85, 2.78, 2.62], [-0.35, 0.15, 2.63], [-2.59, 1.48, 2.7], [-0.35, 2.76, 2.68], [-2.61, 4.08, 2.54], [1.93, 1.46, 2.69], [4.18, 2.75, 2.63], [1.93, 4.07, 2.67], [0.82, 3.4, 4.9], [3.09, 4.71, 4.87], [0.8, 6.0, 4.86], [5.34, 3.4, 4.89], [0.83, 0.79, 4.86], [-1.44, 2.09, 4.9], [-3.69, 3.4, 4.88], [-1.43, 4.7, 4.85], [3.08, 2.09, 4.88], [1.98, 1.42, 7.1], [4.24, 2.72, 7.11], [1.98, 4.03, 7.13], [-0.28, 5.33, 7.1], [-4.8, 2.72, 7.11], [-0.28, 0.1, 7.14], [-2.54, 1.41, 7.11], [-0.29, 2.72, 7.14], [-2.56, 4.02, 7.13], [-3.64, 3.37, 9.33], [-1.41, 4.67, 9.37], [3.15, 2.06, 9.35], [0.85, 3.35, 9.31], [3.14, 4.66, 9.41], [0.88, 5.98, 9.37], [5.41, 3.34, 9.32], [0.88, 0.73, 9.36], [-1.4, 2.04, 9.38], [-2.52, 1.28, 11.55], [-0.68, 2.51, 12.4], [-2.57, 3.98, 11.56], [1.96, 1.53, 11.49], [4.5, 2.46, 12.25], [2.17, 4.21, 12.06], [-0.15, 5.23, 11.51], [-4.73, 2.96, 12.2], [-0.24, 0.02, 11.53], [0.8, 5.37, 13.93], [1.5, 2.25, 13.94], [3.88, 4.32, 13.94], [2.05, 4.0, 13.89], [-4.9, 2.82, 13.96], [-0.24, 2.5, 14.05], [4.44, 2.67, 14.01], [-1.36, 2.56, 15.35], [-1.82, 5.58, 15.31], [-4.22, 3.7, 15.27], [-2.46, 3.94, 15.16], [-2.41, 1.16, 15.41], [-0.08, 5.35, 15.41], [1.92, 1.42, 15.38], [1.02, 5.35, 16.77], [1.39, 2.3, 16.77], [3.84, 4.13, 16.78], [2.08, 3.93, 16.72], [-4.71, 2.87, 16.73], [-0.37, 2.5, 16.78], [-2.23, 6.43, 16.78], [-1.36, 2.48, 18.2], [-1.7, 5.54, 18.18], [-4.18, 3.72, 18.16], [-2.42, 3.91, 18.15], [-2.39, 1.04, 18.21], [0.06, 5.36, 18.22], [1.88, 1.42, 18.18], [1.08, 5.32, 19.64], [1.42, 2.28, 19.62], [3.89, 4.09, 19.63], [2.13, 3.9, 19.64], [-4.66, 2.85, 19.59], [-0.34, 2.46, 19.61], [4.63, 2.47, 19.62], [-1.31, 2.46, 21.05], [-1.65, 5.51, 21.03], [-4.13, 3.69, 21.01], [-2.37, 3.89, 21.08], [-2.35, 1.03, 21.04], [0.1, 5.32, 21.08], [1.94, 1.39, 21.03], [0.72, 3.26, 11.42]], "top_of_the_easiest_route_A": [[5.3, 3.44, 0.5], [0.76, 0.9, 0.51], [-2.58, 1.0, 25.52], [-3.77, 3.5, 0.37], [-1.41, 4.76, 0.24], [1.74, 1.27, 25.55], [0.75, 3.45, 0.59], [3.09, 4.74, 0.55], [0.94, 5.97, 0.06], [1.09, 5.27, 22.54], [1.5, 2.25, 22.48], [3.91, 4.12, 22.48], [2.17, 3.88, 22.61], [-4.62, 2.76, 22.4], [-0.24, 2.46, 22.42], [4.63, 2.5, 22.41], [-1.15, 2.48, 23.9], [-1.73, 5.63, 23.9], [-4.08, 3.58, 23.82], [-2.33, 3.89, 23.9], [-2.3, 1.15, 23.78], [0.05, 5.4, 23.95], [2.05, 1.28, 23.81], [-0.34, 5.38, 2.66], [-4.85, 2.78, 2.62], [-0.35, 0.15, 2.63], [-2.6, 1.48, 2.7], [-0.36, 2.76, 2.68], [-2.61, 4.08, 2.54], [1.92, 1.46, 2.7], [4.18, 2.75, 2.63], [1.93, 4.07, 2.68], [0.81, 3.4, 4.91], [3.08, 4.71, 4.88], [0.8, 6.01, 4.86], [5.33, 3.4, 4.9], [0.83, 0.79, 4.87], [-1.44, 2.09, 4.91], [-3.7, 3.4, 4.89], [-1.44, 4.71, 4.84], [3.08, 2.09, 4.89], [1.97, 1.43, 7.12], [4.23, 2.73, 7.13], [1.96, 4.03, 7.15], [-0.3, 5.35, 7.1], [-4.8, 2.73, 7.08], [-0.3, 0.11, 7.15], [-2.53, 1.41, 7.13], [-0.28, 2.73, 7.15], [-2.56, 4.03, 7.13], [-3.67, 3.38, 9.29], [-1.39, 4.66, 9.36], [3.1, 2.07, 9.39], [0.85, 3.4, 9.31], [3.11, 4.66, 9.42], [0.89, 5.96, 9.25], [5.4, 3.31, 9.38], [0.84, 0.79, 9.38], [-1.42, 2.07, 9.43], [-2.61, 1.35, 11.57], [-0.38, 2.44, 12.27], [-3.01, 3.85, 11.6], [1.91, 1.46, 11.53], [4.26, 2.53, 12.12], [2.07, 3.9, 11.88], [-0.04, 5.37, 11.57], [-4.99, 3.07, 12.45], [-0.33, 0.11, 11.53], [0.94, 5.27, 13.99], [1.52, 2.19, 13.92], [3.9, 4.29, 13.9], [2.09, 3.92, 13.89], [-4.87, 2.78, 14.12], [-0.22, 2.41, 14.01], [4.52, 2.64, 13.9], [-1.33, 2.52, 15.31], [-1.78, 5.55, 15.25], [-4.16, 3.7, 15.36], [-2.43, 3.91, 15.18], [-2.39, 1.12, 15.38], [-0.04, 5.28, 15.39], [1.98, 1.4, 15.39], [1.04, 5.33, 16.78], [1.41, 2.29, 16.77], [3.87, 4.11, 16.76], [2.11, 3.92, 16.72], [-4.69, 2.85, 16.79], [-0.35, 2.47, 16.76], [-2.19, 6.41, 16.73], [-1.34, 2.47, 18.18], [-1.69, 5.53, 18.16], [-4.16, 3.71, 18.19], [-2.4, 3.9, 18.15], [-2.37, 1.03, 18.19], [0.07, 5.34, 18.22], [1.9, 1.41, 18.19], [1.09, 5.32, 19.64], [1.43, 2.28, 19.62], [3.9, 4.08, 19.62], [2.14, 3.9, 19.64], [-4.66, 2.85, 19.61], [-0.34, 2.45, 19.6], [4.64, 2.47, 19.6], [-1.31, 2.46, 21.04], [-1.65, 5.51, 21.03], [-4.12, 3.69, 21.02], [-2.36, 3.89, 21.08], [-2.34, 1.03, 21.03], [0.1, 5.32, 21.08], [1.95, 1.39, 21.03], [-1.33, 4.14, 12.14]]}, "run_times": ["search for forms and paths on the learned potential PET-MAD (111 atoms): 6,008 s on 16 vCPUs (AMD EPYC).", "r²SCAN relaxations of forms, paths and saddles in the DFT code, 39 runs (82 to 111 atoms): 76 to 4,771 s each on 8 vCPUs (AMD EPYC, AMD EPYC 9755, Intel Xeon, Intel Xeon 6975P-C).", "search for forms and paths on the learned potential PET-MAD, 22 runs (82 to 111 atoms): 27 to 1,880 s each on 8 vCPUs (AMD EPYC, Intel Xeon).", "r²SCAN single point, with a search for lower electronic states, in the DFT code, 26 runs (81 to 111 atoms): 231 to 1,144 s each on 8 vCPUs (AMD EPYC, AMD EPYC 9755, Intel Xeon).", "PBEsol stresses of the perfect crystal, for its lattice, in the DFT code (3 atoms): 20 s on 16 vCPUs (AMD EPYC).", "PBEsol single point, with a search for lower electronic states, in the DFT code, 9 runs (81 to 111 atoms): 141 to 347 s each on 8 vCPUs (AMD EPYC, AMD EPYC 9755, Intel Xeon).", "RPBE stresses of the perfect crystal, for its lattice, in the DFT code (3 atoms): 19 s on 16 vCPUs (AMD EPYC).", "RPBE single point, with a search for lower electronic states, in the DFT code, 9 runs (81 to 111 atoms): 179 to 580 s each on 8 vCPUs (AMD EPYC, AMD EPYC 9755, Intel Xeon).", "r²SCAN relaxation (82 atoms): 51 s on 8 vCPUs (AMD EPYC).", "rev-vdW-DF2 stresses of the perfect crystal, for its lattice, in the DFT code (3 atoms): 36 s on 16 vCPUs (Intel Xeon).", "rev-vdW-DF2 single point, with a search for lower electronic states, in the DFT code, 2 runs (81 to 82 atoms): 119 to 213 s each on 8 vCPUs (AMD EPYC, Intel Xeon).", "r²SCAN relaxation, 2 runs (433 atoms): 17 to 21 s each on one H100.", "r²SCAN single point, with a search for lower electronic states, in the DFT code, 3 runs (432 to 433 atoms): 51 to 92 s each on one H100.", "PBEsol single point, with a search for lower electronic states, in the DFT code, 3 runs (432 to 433 atoms): 25 to 34 s each on one H100.", "RPBE single point, with a search for lower electronic states, in the DFT code, 3 runs (432 to 433 atoms): 22 to 35 s each on one H100.", "rev-vdW-DF2 single point, with a search for lower electronic states, in the DFT code, 3 runs (432 to 433 atoms): 28 to 34 s each on one H100."]}